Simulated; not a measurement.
{"film": "amorphous In–Zn oxide (In:Zn = 1:2)", "defect": "an oxygen vacancy", "series": "Oxygen vacancies in amorphous In–Zn oxide (In:Zn = 1:2), from site to site", "method": "Plane-wave PAW DFT in our DFT code, at the one k-point (¼, ¼, ¼) and at the film's own fixed lattice. r²SCAN found the structures, with the middle of a smooth cutoff at 330 eV in the searches and then at 540 eV. HSE06, DD-PBE0 and HISS are single points at those structures, at 510 eV. DD-PBE0 has 1/ε∞ = 0.249 of exact exchange, by the film's calculated ε∞, and HISS is a double range-separated hybrid. An even number of electrons was relaxed without spin, and then tested for a lower magnetic state in r²SCAN, but in the hybrids only at saddles with a narrow gap. \"HSE06, relaxed\" is no single point, but has each structure converged again in HSE06. At each charge DFT relaxed starting structures about the site, and for a full shell that stayed there a learned potential proposed more. The lowest form at the site was taken, which needn't be the lowest in the cell. Where hops were searched, it then settled, step by step, into any lower minimum that it reaches with its electrons kept, either over less than 0.2 eV or, if that minimum is no hop away, by a way no higher than its lowest hop. Values are for the settled form unless they say otherwise. A vacancy lies at that O site of the perfect film which is left over when all O are matched to those by the least movement, so it can move while trapped electrons stay on some of the same metals. An ionised one often settles at another site, and its main level then includes that move. Annealing, which wasn't done, would let an ionised one find lower sites and the glass close up further about it, and so raise its levels. A hop moves an O or H by over 1.5 Å to another site, or changes what an H is bonded to. It keeps any trapped electrons at every minimum and saddle on its way, and in r²SCAN has a barrier back of at least 0.15 eV. Its barrier is r²SCAN's highest saddle over the start, with no zero-point energy or correction for images. Where it has several, those within 0.1 eV of that one were tested too, and some lower ones, as where its prefactor is large. Its rate adds the waiting time over any of them that lengthens the wait by a quarter or more in some method. An untested one may still be the slowest. A rate is along that one way, and counts no time in any minimum but the start. A hop's end may fall further. A single hop may be undone, so these aren't the activation energies of diffusion. Climbing-image nudged elastic bands (NEBs) ran towards the likeliest neighbouring minima. A saddle was sought at each hump, and any that converged was relaxed down both sides, until saddles, or NEBs with no hump, joined the two ends, or a few rounds had run. The lowest hops found are given, with each sort of end in turn. Rates are from harmonic transition-state theory with quantum modes and no thermal expansion, times Skodje and Truhlar's tunnelling factor for a parabolic barrier. A prefactor is one saddle's rate divided by exp(−barrier/kT), so it includes the zero-point energy, which the barrier leaves out. Every method's rate has r²SCAN's prefactor, in which any other mode within 15 cm⁻¹ of zero counts as 15. The modes are the whole cell's, at the lower cutoff. Structures and charges are r²SCAN's. In, Ga and Zn count as bonded to O within 2.65, 2.35 and 2.5 Å, and to H within 2.45, 2.2 and 2.25. A bond to O is broken or made if it passes that by 0.15 Å on both sides. Coordinates are in Å from the O, the vacant site, the H or the middle of two H.", "film's_making": "The film is modelled by 7 cubic, periodic and stoichiometric cells of 156 atoms, with no surface and no hydrogen of their own. A learned potential cooled each from a melt, at 10 K/ps from 1,900 to 700 K, at no pressure. 1 more of this film's cells was dropped for beginning to crystallise. r²SCAN relaxed the cells to zero pressure, though a cube keeps a shear stress of about 1 GPa, and aged them: it put a vacancy (neutral, and +2) or a proton at each O, or a hydride beside each metal atom, relaxed, undid that and relaxed again, and kept any form that was over 0.04 eV lower with no O–O or metal–metal bond. A wider search can still find lower ones. A sputtered or ALD film isn't made so, and its structure may differ.", "known_errors": "At 34 sites r²SCAN's search was repeated with twice the effort and another seed. Of their 50 lowest barriers, 37 stayed within 0.05 eV. The rest moved by a median of 24%, and three several-fold, mostly as the defect began in another form. At the full cutoff and with opposite finite differences, 12 hops' r²SCAN prefactors moved by 0.08 of a decade (root mean square; 20%), but the harmonic approximation itself wasn't tested. Converged again in cells eight times as large, in r²SCAN at the lower cutoff, 61 barriers moved by 0.10 eV (root mean square; 12% of their mean), and most where the defect rearranges the film widely. Nine more had saddles whose filled level lay over r²SCAN's conduction edge or within 0.3 eV of it, and at least four of those ionised. Even with their electrons kept at the defect, the nine fell by 25% on average (17% in HSE06 at those structures), and two by over 75%. At the same structures, 31 r²SCAN barriers differed in VASP by 0.05 eV (root mean square; 6%). Against the RPA at the same structures, 36 barriers of defects with H were on average 12% lower in r²SCAN, and 7 to 8% in HSE06 and DD-PBE0, while HISS's scattered by 12%. For 24 of bare vacancies, the root mean square difference was 5% in HSE06 and DD-PBE0, 10% in r²SCAN and 14% in HISS. ", "lab_check": "We found no measured barrier or rate that is known to be this defect's, so these values are unchecked. Models of films' anneals and transistors' drift that were built on like calculations have missed their tests against measurements.", "cell": {"atoms": "In24 Zn48 O84", "side_Å": 12.44, "film's_density_g/cm³": 6.17}, "site": "cell 7, site 108 (InZn3), an O that was chosen at random, apart from its cell's others, but its defect then led to a lower form of the cell, in which it needn't be a typical one", "charges": [{"charge": "+2", "start": {"vacant_O_site_in_the_perfect_film": {"its_metals_(and_how_many_O_each_has)": "Zn at 1.93 Å (4 O), Zn at 2.01 Å (4 O), Zn at 2.02 Å (4 O), In at 2.31 Å (6 O)", "Bader_charge_e": -1.28, "electron's_potential_energy_over_the_mean_at_O_eV": -0.36}}, "search": "11 relaxations at neighbouring places, 18 NEBs and 16 saddles", "hops": [{"hop": "the vacancy moves", "saddles_on_the_way": 1, "film's_change": {"furthest_move": "O by 2.38 Å", "move_over_0.5_Å": "4 O and 4 Zn", "bonds_broken": "4 Zn–O", "bonds_made": "1 In–O and 4 Zn–O"}, "saddle": {"its_unstable_mode_moves_most": "O", "moving_O's_metals": "Zn at 1.80 Å (3 O), Zn at 1.97 Å (4 O), Zn at 2.45 Å (4 O)", "atoms_within_3.5_Å_of_the_moving_O_xyz": "O 0.00 0.00 0.00; Zn 1.29 -1.20 -0.34; Zn -1.83 -0.70 0.21; Zn 1.17 1.00 1.90; In 0.69 0.88 -2.62; O -2.03 0.09 2.11; Zn 0.67 2.85 -0.07; O 2.29 1.84 0.60; O 2.38 -0.23 -1.88; O -1.39 2.72 0.10; Zn -0.75 -1.13 2.90; O -3.07 0.17 -1.06; O 0.31 -2.62 2.28", "imaginary_wavenumber_cm⁻¹": 136}, "end": {"metals_about_the_emptied_site": "Zn4"}, "end_over_the_start_eV": {"r²SCAN": -0.33, "HSE06": -0.32, "DD-PBE0": -0.32, "HISS": -0.25, "HSE06, relaxed": -0.32}, "barrier_eV": {"r²SCAN": 0.51, "HSE06": 0.6, "DD-PBE0": 0.6, "HISS": 0.79, "HSE06, relaxed": 0.59}, "barrier's_range_across_methods": {"eV": 0.29, "percent_of_their_mean": 47}, "zero-point_change_eV": -0.07, "rates": {"100 °C": {"prefactor_THz": 180.0, "log10_of_the_rate_per_second": {"r²SCAN": 7.4, "HSE06": 6.2, "DD-PBE0": 6.1, "HISS": 3.5, "HSE06, relaxed": 6.3}, "range_in_decades": 3.9}, "250 °C": {"prefactor_THz": 150.0, "log10_of_the_rate_per_second": {"r²SCAN": 9.3, "HSE06": 8.4, "DD-PBE0": 8.4, "HISS": 6.5, "HSE06, relaxed": 8.5}, "range_in_decades": 2.8}, "400 °C": {"prefactor_THz": 130.0, "log10_of_the_rate_per_second": {"r²SCAN": 10.3, "HSE06": 9.7, "DD-PBE0": 9.6, "HISS": 8.2, "HSE06, relaxed": 9.7}, "range_in_decades": 2.2}}}, {"hop": "the vacancy moves", "saddles_on_the_way": 3, "film's_change": {"furthest_move": "O by 2.60 Å", "move_over_0.5_Å": "6 O and 2 Zn", "bonds_broken": "2 In–O and 5 Zn–O", "bonds_made": "2 In–O and 5 Zn–O"}, "saddle": {"its_unstable_mode_moves_most": "O", "moving_O's_metals": "Zn at 1.86 Å (3 O), In at 2.07 Å (4 O)", "atoms_within_3.5_Å_of_the_moving_O_xyz": "O 0.00 0.00 0.00; Zn -0.09 -0.43 1.81; In -0.71 1.81 -0.69; Zn 0.68 -0.36 -2.46; O 1.21 -1.81 1.61; In 2.37 -1.36 0.02; O 0.82 1.65 -2.11; Zn -1.88 -1.85 -1.36; O -1.09 -0.92 -2.75; O -2.54 1.43 -1.60; Zn 2.54 1.70 1.57; Zn 2.65 1.67 -1.55", "imaginary_wavenumber_cm⁻¹": 76}, "end": {"metals_about_the_emptied_site": "In2Zn"}, "end_over_the_start_eV": {"r²SCAN": -1.38, "HSE06": -1.41, "DD-PBE0": -1.4, "HISS": -1.43, "HSE06, relaxed": -1.4}, "barrier_eV": {"r²SCAN": 0.57, "HSE06": 0.58, "DD-PBE0": 0.58, "HISS": 0.54, "HSE06, relaxed": 0.58}, "barrier's_range_across_methods": {"eV": 0.04, "percent_of_their_mean": 8}, "zero-point_change_eV": 0.03, "rates": {"100 °C": {"prefactor_THz": 1.7, "log10_of_the_rate_per_second": {"r²SCAN": 4.6, "HSE06": 4.4, "DD-PBE0": 4.4, "HISS": 4.9, "HSE06, relaxed": 4.4}, "range_in_decades": 0.6}, "250 °C": {"prefactor_THz": 2.1, "log10_of_the_rate_per_second": {"r²SCAN": 6.9, "HSE06": 6.7, "DD-PBE0": 6.7, "HISS": 7.1, "HSE06, relaxed": 6.8}, "range_in_decades": 0.4}, "400 °C": {"prefactor_THz": 2.3, "log10_of_the_rate_per_second": {"r²SCAN": 8.1, "HSE06": 8.0, "DD-PBE0": 8.0, "HISS": 8.3, "HSE06, relaxed": 8.0}, "range_in_decades": 0.3}}}, {"hop": "the vacancy moves", "saddles_on_the_way": 3, "film's_change": {"furthest_move": "O by 3.32 Å", "move_over_0.5_Å": "5 O and 3 Zn", "bonds_broken": "1 In–O and 7 Zn–O", "bonds_made": "2 In–O and 6 Zn–O"}, "saddle": {"its_unstable_mode_moves_most": "Zn", "moving_O's_metals": "Zn at 1.86 Å (3 O), Zn at 1.95 Å (4 O), Zn at 2.07 Å (4 O)", "atoms_within_3.5_Å_of_the_moving_O_xyz": "O 0.00 0.00 0.00; Zn 1.51 -0.60 -0.91; Zn -0.68 1.61 -0.87; Zn -0.24 0.79 1.90; Zn -1.98 -1.54 -0.83; O -1.20 2.21 0.97; O -0.73 -2.81 -0.30; O -0.66 -0.84 2.84; Zn -0.89 -2.42 1.61; O 0.78 2.69 -1.57; O 2.38 0.65 -2.08; O 2.01 -2.42 -0.91; O -2.63 1.56 -1.44", "imaginary_wavenumber_cm⁻¹": 101}, "end": {"metals_about_the_emptied_site": "InZn3"}, "end_over_the_start_eV": {"r²SCAN": -0.8, "HSE06": -0.81, "DD-PBE0": -0.81, "HISS": -0.9, "HSE06, relaxed": -0.81}, "barrier_eV": {"r²SCAN": 0.65, "HSE06": 0.66, "DD-PBE0": 0.67, "HISS": 0.67, "HSE06, relaxed": 0.66}, "barrier's_range_across_methods": {"eV": 0.03, "percent_of_their_mean": 4}, "zero-point_change_eV": 0.04, "rates": {"100 °C": {"prefactor_THz": 0.97, "log10_of_the_rate_per_second": {"r²SCAN": 3.3, "HSE06": 3.1, "DD-PBE0": 3.0, "HISS": 2.9, "HSE06, relaxed": 3.1}, "range_in_decades": 0.4}, "250 °C": {"prefactor_THz": 1.2, "log10_of_the_rate_per_second": {"r²SCAN": 5.9, "HSE06": 5.7, "DD-PBE0": 5.6, "HISS": 5.6, "HSE06, relaxed": 5.7}, "range_in_decades": 0.3}, "400 °C": {"prefactor_THz": 1.3, "log10_of_the_rate_per_second": {"r²SCAN": 7.3, "HSE06": 7.2, "DD-PBE0": 7.1, "HISS": 7.1, "HSE06, relaxed": 7.2}, "range_in_decades": 0.2}}}]}, {"charge": "0", "start": {"vacant_O_site_in_the_perfect_film": {"its_metals_(and_how_many_O_each_has)": "Zn at 1.93 Å (4 O), Zn at 2.01 Å (4 O), Zn at 2.02 Å (4 O), In at 2.31 Å (6 O)", "Bader_charge_e": -1.28, "electron's_potential_energy_over_the_mean_at_O_eV": -0.36}, "trapped_electrons": {"of_the_highest_filled_level": "Zn with 2 O has 18% (and gains 0.54 e), In with 4 O has 16% (and gains 0.60 e)", "closest_of_those_metals": "Zn–In at 2.69 Å, against 3.11 in the perfect film"}}, "search": "12 relaxations at neighbouring places, 27 NEBs and 27 saddles", "ionising": "It can give electrons to the conduction band. In r²SCAN the lowest such way found has its top 0.67 eV over the start. That is only an upper bound, and has no rate, since the band lies well over its true edge at this k-point. That way is lower than any hop that was found at this charge, so in r²SCAN it would probably ionise first.", "hops": [{"hop": "the vacancy moves", "saddles_on_the_way": 2, "film's_change": {"furthest_move": "O by 3.19 Å", "move_over_0.5_Å": "2 O and 4 Zn", "bonds_broken": "2 In–O and 4 Zn–O", "bonds_made": "1 In–O and 5 Zn–O"}, "saddle": {"its_unstable_mode_moves_most": "O", "moving_O's_metals": "Zn at 1.98 Å (3 O), Zn at 2.14 Å (4 O), In at 2.20 Å (4 O), Zn at 2.24 Å (4 O)", "atoms_within_3.5_Å_of_the_moving_O_xyz": "O 0.00 0.00 0.00; Zn -0.06 -0.10 1.97; Zn -1.49 -1.23 -0.91; In -0.56 2.12 -0.13; Zn 0.74 0.09 -2.11; In 2.52 -0.86 0.26; O 1.47 -1.22 1.97; O 0.91 2.11 -1.67; O -0.94 -0.64 -2.66; O -2.30 1.87 -1.33; O -1.20 -3.11 -0.54", "imaginary_wavenumber_cm⁻¹": 121}, "end": {"trapped_electrons": {"of_the_highest_filled_level": "In with 4 O has 14% (and gains 0.53 e), Zn with 3 O has 12% (and gains 0.29 e), Zn with 3 O has 7% (and gains 0.16 e)", "closest_of_those_metals": "Zn–Zn at 2.65 Å, against 3.28 in the perfect film"}, "metals_about_the_emptied_site": "In2Zn3"}, "end_over_the_start_eV": {"r²SCAN": -0.26, "HSE06": -0.15, "DD-PBE0": -0.15, "HISS": 0.13}, "barrier_eV": {"r²SCAN": 0.82, "HSE06": 1.14, "DD-PBE0": 1.19, "HISS": 1.82, "HSE06, relaxed": 1.14}, "barrier's_range_across_methods": {"eV": 1.0, "percent_of_their_mean": 82}, "zero-point_change_eV": -0.18, "other_saddles_that_slow_it": [{"over_r²SCAN's_highest_eV": {"r²SCAN": -0.19, "HSE06": -0.34, "DD-PBE0": -0.38, "HISS": -0.68}, "imaginary_wavenumber_cm⁻¹": 65, "zero-point_change_eV": -0.12, "prefactor_THz": {"100 °C": 2200.0, "250 °C": 1500.0, "400 °C": 1300.0}}], "rates": {"100 °C": {"prefactor_THz": 62000.0, "log10_of_the_rate_per_second": {"DD-PBE0": 0.7, "HISS": -7.8}, "range_in_decades": 8.5}, "250 °C": {"prefactor_THz": 33000.0, "log10_of_the_rate_per_second": {"DD-PBE0": 5.1, "HISS": -1.0}, "range_in_decades": 6.1}, "400 °C": {"prefactor_THz": 25000.0, "log10_of_the_rate_per_second": {"DD-PBE0": 7.5, "HISS": 2.8}, "range_in_decades": 4.7}}, "notes": ["At the saddle, in r²SCAN, HSE06 and relaxed HSE06, the highest filled level lies over the conduction edge or within 0.3 eV of it, so in a larger cell the band may take its electrons.", "At the end, relaxing in HSE06 led to another structure, with a move of 0.5 Å, so that has no value.", "Its prefactor is unusually large, as the modes are much softer at the saddle. The harmonic rate may be too high.", "Its rates count the other saddle given too, while the barrier and the prefactor beside them are those of r²SCAN's highest alone. A height over it is from single points at both saddles, as the search left them, with spin tested only at a narrow gap."]}], "notes": ["Its first way out only rearranged the O about it, while its electrons stayed on the same two metals. The search went on past such minima, and counted them as its own site."]}], "note_on_the_runs": "A run of rough relaxations has up to four, with the time of all and the steps of the longest.", "run_times": ["rough r²SCAN relaxations of a search, in our DFT code, 6 runs (155 atoms): 152 to 231 s each on 8 vCPUs (AMD EPYC).", "rough r²SCAN bands, with their saddles and descents, in our DFT code, 44 runs (155 atoms): 75 to 837 s each on 8 vCPUs (AMD EPYC).", "r²SCAN saddle search and single point, in our DFT code, 5 runs (155 atoms): 149 to 520 s each on 8 vCPUs (AMD EPYC, Intel Xeon).", "single points in HSE06, DD-PBE0, HISS, with the search for lower states, in our DFT code, 8 runs (155 atoms): 40 to 100 s each on one H100.", "HSE06 saddle search and single point, in our DFT code, 4 runs (155 atoms): 25 to 35 s each on one H100.", "r²SCAN relaxation and single point, in our DFT code, 4 runs (155 atoms): 142 to 543 s each on 8 vCPUs (AMD EPYC, Intel Xeon).", "HSE06 relaxation and single point, in our DFT code, 4 runs (155 atoms): 22 to 25 s each on one H100.", "the whole cell's rough r²SCAN force constants, by finite differences, in our DFT code, 7 runs (155 atoms): 136 to 169 s each on one H100.", "rough r²SCAN bands, with their saddles and descents, in our DFT code (155 atoms): 21 s on one H100.", "single points in r²SCAN, HSE06, DD-PBE0, HISS, with the search for lower states, in our DFT code, 3 runs (155 atoms): 41 to 113 s each on one H100."]}